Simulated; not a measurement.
{"formula": "TiWAs4", "space_group": "Cm", "property": "orbital make-up of the electronic states", "method": {"name": "r²SCAN, with Löwdin's projections of the states", "program": "our DFT code", "known_error": "In our tests on 61 crystals, our DFT code and VASP agreed within 0.05 eV on a centre and 1 point on a share nine times in ten, but another choice of orbitals often changes a share by 10 to 60% of itself, and typically moves a centre by 0.1 eV, or by 0.3 for an early metal's d and 0.7 for a metal's p."}, "notes": ["Our DFT code projects the states on free atoms' orbitals, made orthogonal by Löwdin's method, and our own script averages over energy, so counts and shares are approximate.", "A shell's centre is the mean energy of the middle 80% of its filled states, over all its element's atoms, and its marks are the means around their 10% and 90% points. Its count includes its share of the bonds, so a formally empty shell has one too.", "Energies are from the Fermi level, and states are counted down to −17 eV. A shell may have gaps between its marks, so its centre is a mean and needn't be a level. Weight in a distant band can pull a mark far out, and the centre too.", "Densities of states are of both spins, and are converged to about 5%, except beside narrow peaks and in dips. Those at the Fermi level are averaged over about 0.1 eV, so beside a steep edge they take in its tail.", "The rest of the states lies in shells that aren't named, such as most elements' outer s, or in no orbital, as between the atoms. Most metals' empty p shells aren't projected on, so their neighbours' counts and shares take in part of that weight.", "These states are calculated without spin–orbit coupling, which would split W 5d."], "caution": "The crystal's structure or ground state is in some doubt; see the notes after the results.", "structure": {"cell": {"a": 9.234, "b": 3.352, "c": 7.698, "beta": 119.62}, "sites": [["Ti", "2a", 0, 0, 0], ["W", "2a", 0.3124, 0, 0.3922], ["As", "2a", 0.0116, 0, 0.6632], ["As", "2a", 0.297, 0, 0.7222], ["As", "2a", 0.561, 0, 0.3009], ["As", "2a", 0.7552, 0, 0.0969]], "relaxed_in": "r²SCAN", "starting_structure": "a guess, made by putting other elements into another crystal's structure, and relaxing or resizing it with learned potentials"}, "values": {"filled_shells": {"Ti 3d": {"electrons_per_atom": 3.0, "centre_eV": -2.08, "lower_mark_eV": -6.6, "upper_mark_eV": -0.7}, "W 5d": {"electrons_per_atom": 5.1, "centre_eV": -3.2, "lower_mark_eV": -8.0, "upper_mark_eV": -1.2}, "As 4s": {"electrons_per_atom": 1.6, "centre_eV": -11.28, "lower_mark_eV": -13.6, "upper_mark_eV": -5.9}, "As 4p": {"electrons_per_atom": 3.5, "centre_eV": -3.73, "lower_mark_eV": -7.9, "upper_mark_eV": -1.3}}, "states_at_the_fermi_level_per_eV_per_atom": 0.055, "mean_states_per_eV_per_atom_in_ranges_from_the_fermi_level": {"−1.5 to 0 eV": 0.45, "−0.3 to 0 eV": 0.12, "0 to 0.3 eV": 0.1, "0 to 1.5 eV": 0.45}, "shares_at_the_fermi_level_percent": {"Ti 3d": 39, "As 4p": 36, "W 5d": 20, "As 4s": 2, "the rest": 2}, "states_at_the_fermi_level_per_eV_per_atom_of_its_element": {"Ti 3d": 0.13, "W 5d": 0.067, "As 4s": 0.002, "As 4p": 0.029}}, "ground_state": {"method": "r²SCAN", "program": "our DFT code", "energy_above_hull_meV_per_atom": 0, "magnetic_order": "none"}, "notes_on_the_results": {"notes": ["Within 1.5 eV of the Fermi level the density of states, per eV and atom and averaged over about 0.1 eV, is highest (0.81) at −1.20 eV. Within 1.5 eV of the Fermi level it is lowest (0.049) at +0.05 eV.", "The remaining notes are on the crystal's structure and ground state.", "The ground state's bands, in r²SCAN, touch or overlap only slightly, and that functional can close a real gap."]}, "run_times": {"this_property": ["Our DFT code, r²SCAN single point with density of states (6 atoms, 10×10×10 k-mesh, 22×22×22 k-mesh for the density of states): 2.0 min on 16 vCPUs (AMD EPYC)."]}}